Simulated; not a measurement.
{"formula": "RaSr4Se5", "space_group": "C2/m", "property": "band gap", "method": {"name": "HSE06, without phonons or spin–orbit coupling, but for the values that name the coupling", "program": "dft", "known_error": "In our tests on 150 semiconductors to which it gave 1 to 4 eV, HSE06 missed the measured gap by 0.3 eV on average, and was up to about 1 eV too narrow in ionic ones."}, "notes": ["The change that spin–orbit coupling makes to the gap is from HSE06 made self-consistent with it.", "In our tests on 16 gaps under 4 eV, HSE06 with the coupling was 0.2 eV narrower than measured on average, and it can be 1 eV narrower in an ionic crystal.", "Coordinates of k are in the reciprocal axes of the conventional cell.", "The remaining notes are on the crystal's structure and ground state.", "Nearly all the compounds of Ra from which the hull is built are copies of like elements' compounds, so a missing competing phase is likelier than usual."], "structure": {"cell": {"a": 14.921, "b": 4.488, "c": 11.04, "beta": 119.52}, "sites": [["Ra", "2a", 0, 0, 0], ["Sr", "4i", 0.2007, 0, 0.7943], ["Sr", "4i", 0.402, 0, 0.5986], ["Se", "2c", 0, 0, 0.5], ["Se", "4i", 0.2043, 0, 0.3113], ["Se", "4i", 0.3921, 0, 0.108]], "relaxed_in": "r²SCAN+rVV10", "starting_structure": "a guess, made by putting other elements into another crystal's structure, with its cell estimated from like compounds, by learned potentials and a fit to DFT's volumes"}, "values": {"band_gap_eV": 3.02, "gap_type": "indirect", "valence_top_at": "Γ", "conduction_bottom_at": "zone-boundary point k = (1, 0, 0)", "least_direct_gap_eV": 3.45, "least_direct_gap_at": "zone-boundary point k = (0.5, 0.5, 0)", "band_gap_with_spin_orbit_eV": 2.86, "least_direct_gap_with_spin_orbit_eV": 3.29}, "ground_state": {"method": "r²SCAN+rVV10", "program": "dft", "energy_above_hull_meV_per_atom": 22, "band_gap_eV": 2.54, "band_gap_with_spin_orbit_eV": 2.4, "magnetic_order": "none"}, "run_times": {"this_property": ["HSE06 single point with band energies (10 atoms, 30 k-points, bands at 3 k-points): 25 s on 32 vCPUs (Intel Xeon).", "HSE06 single point with band energies (10 atoms, 16 k-points, bands at 1 k-point): 17 s on 16 vCPUs (Intel Xeon).", "HSE06+SOC single point with band energies (10 atoms, 16 k-points, bands at 1 k-point): 5.2 min on 32 vCPUs (Intel Xeon).", "Together these used 3.1 vCPU-hours."]}}